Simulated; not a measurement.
{"material": "Pm-3m LaPd₃(111) on Fm-3m CaF₂(111)", "family": "metals on semiconductors and insulators", "design": {"substrate": "CaF2", "film": "LaPd3", "fit": 1}, "method": "One abrupt interface between two stoichiometric slabs in vacuum, at 0 K, with the film strained to the substrate. Each crystal was relaxed beforehand in r²SCAN+rVV10 in VASP. The learned potential PET-MAD ranked its faces and endings, and with D3 chose the arrangement, and but for a ferromagnet set the film's thinning and inner displacements and each slab's far face, which DFT holds as they are. r²SCAN+rVV10 in our DFT code (PAW, 480 eV, dipole correction) relaxed up to 6 Å on each side of the interface, and the same atoms of each slab alone, for up to three pairs of endings. The values are those of the pair with the highest work of separation less what its two cuts cost in the potential. Band edges are those of the unstrained bulk crystals in HSE06, plus any spin–orbit shift from r²SCAN in VASP, lined up by the atoms' potentials in each slab's middle, and followed to the interface along any field there.", "check_against_measurements": {"summary": "The barriers were compared with published measurements on 249 pairs, whatever face was measured and with a pair's two barriers related by its measured gap, and were 0.45 eV off for electrons and 0.53 for holes (root mean square), with the largest misses on wide gaps. Their differences between two substrates under one metal beat predicting none, though for electrons only narrowly without the gaps of over 5 eV, but those between two metals on one substrate didn't: they were 0.44 eV off against 0.38, though 70% of those measured at 0.2 eV or more had the right sign. The works were compared with those of 62 pairs, mostly from liquid drops on ceramics or glass and then raised by 28% (the median by which the solid metals' calculated surface energies exceed their liquids' measured surface tensions), and were 0.76 J/m² too high on average, most of all on nitrides, SiC and diamond, and their differences were worse than predicting none (1.04 against 0.54 J/m²). The dipole is unchecked. Where two metals' barriers were calculated to differ by 0.65 eV or more, the measured difference was typically a third of that, so a ranking of metals is the calculation's, and may not hold in real contacts. The 25 electron barriers that were calculated at 0.6 eV or less, with 1.5 eV or more for holes, were 0.5 eV too low on average. About a fifth of the library was added after this comparison: most of its magnets, ordered alloys and semimetals, every crystal of over 24 atoms, and those with Pr, Nd or a noble gas. Eleven electron barriers with those metals, seven of them Cr's, were then 0.77 eV off, or 0.43 without Cr on BN, which was 2.2 eV too low. Three more were stopped unfinished.", "properties": {"electron barrier": {"bar": "missed, with an error in a change of substrate of 0.63 eV, against a bar of 0.40 and 1.31 for predicting no change", "least_change_taken_as_resolved": "0.65 eV"}, "hole barrier": {"bar": "missed, with an error in a change of substrate of 0.80 eV, against a bar of 0.40 and 1.71 for predicting no change", "least_change_taken_as_resolved": "0.8 eV"}}, "failed": {"a barrier's change between two metals on one substrate": "an error of 0.44 eV, against a bar of 0.40 and 0.38 for predicting no change", "work of separation": "an error in a change of 1.04 J/m², against a bar of 0.45 and 0.54 for predicting no change"}}, "known_limit": "Against measurements of liquid metals on crystals with a gap, this method's works of separation did worse than predicting no change. They are those of ideal, clean faces, and can be many times the measured ones, above all on diamond, SiC and nitrides. Our DFT code often warns that a k-mesh, which is shifted off Γ, lacks the crystal's symmetry. For 107 bulk crystals with that warning, the HSE06 gaps were within 0.1 eV of VASP's. Its effect on the slabs is untested.", "warnings": ["Nothing tests whether the two crystals would react, or whether this interface could be grown. Other faces, endings or oxygen contents can give very different values."], "substrate": {"formula": "CaF2", "space_group": "Fm-3m", "lattice_lengths_A": [5.427, 5.427, 5.427], "face": "(111)", "cells_in_the_ending": 1, "outer_planes_before_relaxing": "F, Ca at 0.8 Å, F at 1.6 Å", "hse06_gap_eV": 9.49, "spin_orbit_coupling_included": false, "bare_ionisation_energy_eV": 9.66, "bare_electron_affinity_eV": 0.16}, "film": {"formula": "LaPd3", "space_group": "Pm-3m", "lattice_lengths_A": [4.184, 4.184, 4.184], "face": "(111)", "cells_in_the_ending": 1, "outer_planes_before_relaxing": "LaPd₃, LaPd₃ at 2.4 Å", "bare_work_function_eV": 3.65}, "fit": "3 cells of LaPd₃(111) on 7 of CaF₂(111), with [11-2] along [2-31], in 89.3 Å² and 186 atoms; the film is strained by −0.9% and −0.9% in the plane and +1.1% along its normal", "values": {"electron_barrier_eV": 2.93, "hole_barrier_eV": 6.56, "work_of_separation_J_per_m2": 0.58, "shortest_distance_across_A": 2.46, "interface_dipole_eV": 0.56}, "standard_errors": {}, "definitions": {"electron_barrier_eV": "The substrate's conduction edge less the Fermi level.", "hole_barrier_eV": "The Fermi level less the substrate's valence edge.", "work_of_separation_J_per_m2": "The energy to part the interface into two relaxed slabs, with the film still strained.", "shortest_distance_across_A": "The shortest distance between an atom of the substrate and one of the film.", "interface_dipole_eV": "How far joining raises the film's levels against the substrate's, from where a common vacuum level puts them."}, "search": ["the learned potential PET-MAD, with D3's dispersion, relaxed 32 placings, and has a work of separation of 0.93 J/m² for this one", "CaF₂ ends, before relaxing and in one cell of its face, in F, Ca at 0.8 Å, F at 1.6 Å", "LaPd₃ ends, before relaxing and in one cell of its face, in LaPd₃, LaPd₃ at 2.4 Å"], "other_endings": [], "bonding": "shortest distance across 2.46 Å (La–F, the film's atom first); contacts within 1.17 times their covalent radii and 0.7 Å of both atoms' shortest: La–F 4.5 per nm² at 2.46–2.69 Å, Pd–Ca 2.2 per nm² at 3.38–3.48 Å", "structure": {"cell_A": [[-1.919, 9.97, 0.0], [-7.675, -6.647, 0.0], [0.0, 0.0, 43.2]], "symbols": "F Ca F F Ca F F Ca F F Ca F F Ca F F Ca F F Ca F F Ca F F Ca F F Ca F F Ca F F Ca F F Ca F F Ca F F Ca F F Ca F F Ca F F Ca F F Ca F F Ca F F Ca F F Ca F F Ca F F Ca F F Ca F F Ca F F Ca F F Ca F F Ca F F Ca F F Ca F F Ca F F Ca F F Ca F F Ca F F Ca F F Ca F F Ca F F Ca F F Ca F F Ca F F Ca F La Pd Pd Pd La Pd Pd Pd La Pd Pd Pd La Pd Pd Pd La Pd Pd Pd La Pd Pd Pd La Pd Pd Pd La Pd Pd Pd La Pd Pd Pd La Pd Pd Pd La Pd Pd Pd La Pd Pd Pd La Pd Pd Pd La Pd Pd Pd La Pd Pd Pd", "substrate_atoms": 126, "positions_from_the_learned_potential_A": [[-5.75, -3.32, 6.7], [-3.84, -2.22, 7.51], [-5.75, -1.11, 8.3], [-3.84, -2.22, 9.84], [-5.76, -1.11, 10.62], [-5.76, -3.32, 11.41], [-5.76, -1.11, 12.98], [-5.76, -3.32, 13.77], [-3.84, -2.22, 14.55], [-5.76, -3.32, 16.12], [-3.84, -2.22, 16.9], [-5.76, -1.11, 17.68], [-3.83, -2.21, 19.31], [-5.75, -1.12, 20.0], [-5.77, -3.35, 20.87], [-5.77, -1.1, 22.34], [-5.73, -3.32, 23.19], [-3.85, -2.25, 23.92], [-7.67, 0.0, 6.7], [-5.75, 1.11, 7.51], [-7.67, 2.22, 8.3], [-5.76, 1.11, 9.84], [-7.68, 2.21, 10.62], [-7.67, -0.0, 11.41], [-7.67, 2.22, 12.98], [-7.67, -0.0, 13.77], [-5.76, 1.11, 14.55], [-7.67, -0.0, 16.12], [-5.76, 1.11, 16.9], [-7.67, 2.22, 17.68], [-5.74, 1.1, 19.28], [-7.65, 2.22, 19.95], [-7.73, -0.02, 20.77], [-7.59, 2.19, 22.33], [-7.76, 0.01, 22.98], [-5.95, 0.73, 24.22], [-3.83, 0.0, 6.7], [-1.92, 1.11, 7.51], [-3.83, 2.22, 8.3], [-1.92, 1.11, 9.84], [-3.84, 2.21, 10.62], [-3.84, -0.0, 11.41], [-3.84, 2.22, 12.98], [-3.84, -0.0, 13.77], [-1.92, 1.11, 14.55], [-3.84, -0.0, 16.12], [-1.92, 1.11, 16.9], [-3.84, 2.22, 17.68], [-1.91, 1.12, 19.29], [-3.82, 2.21, 20.02], [-3.84, 0.06, 20.91], [-3.84, 2.19, 22.73], [-3.85, -0.07, 23.24], [-1.7, 0.93, 24.17], [-5.75, 3.33, 6.7], [-3.84, 4.43, 7.51], [-5.75, 5.54, 8.3], [-3.84, 4.43, 9.84], [-5.76, 5.54, 10.62], [-5.76, 3.32, 11.41], [-5.76, 5.54, 12.98], [-5.76, 3.32, 13.77], [-3.84, 4.43, 14.55], [-5.76, 3.32, 16.12], [-3.84, 4.43, 16.9], [-5.76, 5.54, 17.68], [-3.84, 4.42, 19.29], [-5.75, 5.54, 20.02], [-5.69, 3.3, 20.88], [-5.75, 5.52, 22.39], [-5.79, 3.33, 23.16], [-4.05, 4.58, 24.15], [-9.59, 3.33, 6.7], [-7.67, 4.43, 7.51], [-7.67, -4.43, 8.3], [-7.67, 4.43, 9.84], [-7.68, -4.43, 10.62], [-1.92, 9.97, 11.41], [-7.67, -4.43, 12.98], [0.0, 0.0, 13.77], [-7.67, 4.43, 14.55], [0.0, 0.0, 16.12], [-7.67, 4.43, 16.9], [-7.67, -4.43, 17.68], [-7.65, 4.43, 19.29], [-7.69, -4.4, 20.02], [-7.64, -6.61, 20.8], [-7.72, -4.34, 22.52], [-9.5, 3.31, 23.01], [-7.68, 4.41, 23.93], [-1.91, 3.33, 6.7], [-7.67, -2.22, 7.51], [-1.91, 5.54, 8.3], [-7.67, -2.22, 9.84], [-1.92, 5.54, 10.62], [-1.92, 3.32, 11.41], [-1.92, 5.54, 12.98], [-1.92, 3.32, 13.77], [-7.67, -2.22, 14.55], [-1.92, 3.32, 16.12], [-7.67, -2.22, 16.9], [-1.92, 5.54, 17.68], [-7.7, -2.23, 19.3], [-1.95, 5.51, 20.0], [-1.98, 3.29, 20.97], [-1.96, 5.45, 22.5], [-1.92, 3.32, 23.39], [-7.46, -1.94, 24.2], [-3.83, 6.65, 6.7], [-1.92, 7.75, 7.51], [-1.91, -1.11, 8.3], [-1.92, 7.75, 9.84], [-1.92, -1.11, 10.62], [-3.84, 6.64, 11.41], [-1.92, -1.11, 12.98], [-3.84, 6.65, 13.77], [-1.92, 7.75, 14.55], [-3.84, 6.65, 16.12], [-1.92, 7.75, 16.9], [-1.92, -1.11, 17.68], [-1.93, 7.76, 19.29], [-1.93, -1.09, 20.0], [-3.81, 6.65, 20.87], [-1.91, -1.05, 22.37], [-3.83, 6.74, 23.15], [-1.89, 7.83, 23.86], [-1.56, 3.79, 36.5], [-5.38, 0.48, 36.24], [-2.54, 1.03, 36.23], [-4.43, 3.22, 36.23], [-4.75, 4.89, 33.89], [-2.81, 2.7, 33.91], [-5.75, 2.13, 33.91], [-1.87, 5.41, 33.91], [-4.12, 1.57, 31.47], [-7.95, -1.76, 31.47], [-3.16, 4.34, 31.47], [-1.24, 2.12, 31.47], [-1.54, 3.79, 29.06], [-5.43, 0.44, 29.06], [-2.49, 1.0, 29.08], [-4.44, 3.26, 29.07], [-4.73, 4.9, 26.47], [-2.84, 2.68, 26.75], [-7.63, -3.45, 26.74], [-1.87, 5.47, 26.75], [-3.48, -1.75, 36.5], [-7.3, -5.06, 36.24], [-6.37, 5.46, 36.23], [-6.35, -2.32, 36.23], [-6.67, -0.65, 33.89], [-4.73, -2.84, 33.91], [-7.66, -3.41, 33.91], [-3.79, -0.12, 33.91], [-6.03, -3.97, 31.47], [-2.2, -0.65, 31.47], [-5.07, -1.2, 31.47], [-5.08, 6.55, 31.47], [-3.48, -1.76, 29.06], [-7.33, -5.1, 29.04], [-6.35, 5.44, 29.05], [-6.36, -2.27, 29.03], [-6.66, -0.64, 26.28], [-4.79, -2.86, 26.72], [-3.77, 7.65, 26.74], [-3.82, -0.06, 26.77], [-7.32, 2.69, 36.5], [-3.46, 6.01, 36.24], [-8.29, -0.08, 36.23], [-2.51, 8.76, 36.23], [-0.92, 0.46, 33.89], [-8.57, 1.59, 33.91], [-3.83, 7.67, 33.91], [-7.63, 4.31, 33.91], [-2.2, 7.1, 31.47], [-6.03, 3.78, 31.47], [-8.91, 3.23, 31.47], [-6.99, 1.01, 31.47], [-7.32, 2.68, 29.03], [-3.5, 5.98, 29.07], [-8.23, -0.1, 29.04], [-2.53, 8.8, 29.06], [-0.97, 0.48, 26.46], [-8.62, 1.53, 26.72], [-5.66, 2.17, 26.75], [-7.64, 4.38, 26.68]], "relaxed_positions_A": [[-5.75, -3.32, 6.7], [-3.84, -2.22, 7.51], [-5.75, -1.11, 8.3], [-3.84, -2.22, 9.84], [-5.76, -1.11, 10.62], [-5.76, -3.32, 11.41], [-5.76, -1.11, 12.98], [-5.76, -3.32, 13.77], [-3.84, -2.22, 14.55], [-5.76, -3.32, 16.12], [-3.84, -2.22, 16.9], [-5.76, -1.11, 17.68], [-3.83, -2.21, 19.27], [-5.74, -1.12, 20.02], [-5.77, -3.35, 20.83], [-5.79, -1.1, 22.28], [-5.74, -3.32, 23.17], [-3.85, -2.24, 23.72], [-7.67, 0.0, 6.7], [-5.75, 1.11, 7.51], [-7.67, 2.22, 8.3], [-5.76, 1.11, 9.84], [-7.68, 2.21, 10.62], [-7.67, -0.0, 11.41], [-7.67, 2.22, 12.98], [-7.67, 0.0, 13.77], [-5.76, 1.11, 14.55], [-7.67, 0.0, 16.12], [-5.76, 1.11, 16.9], [-7.67, 2.22, 17.68], [-5.75, 1.1, 19.24], [-7.65, 2.22, 19.97], [-7.73, -0.02, 20.74], [-7.58, 2.17, 22.29], [-7.75, -0.0, 22.98], [-5.92, 0.76, 24.14], [-3.83, 0.0, 6.7], [-1.92, 1.11, 7.51], [-3.83, 2.22, 8.3], [-1.92, 1.11, 9.84], [-3.84, 2.21, 10.62], [-3.84, -0.0, 11.41], [-3.84, 2.22, 12.98], [-3.84, 0.0, 13.77], [-1.92, 1.11, 14.55], [-3.84, 0.0, 16.12], [-1.92, 1.11, 16.9], [-3.84, 2.22, 17.68], [-1.92, 1.1, 19.24], [-3.81, 2.21, 20.06], [-3.85, 0.05, 20.86], [-3.79, 2.21, 22.67], [-3.84, -0.05, 23.27], [-1.68, 0.94, 24.15], [-5.75, 3.33, 6.7], [-3.84, 4.43, 7.51], [-5.75, 5.54, 8.3], [-3.84, 4.43, 9.84], [-5.76, 5.54, 10.62], [-5.76, 3.32, 11.41], [-5.76, 5.54, 12.98], [-5.76, 3.32, 13.77], [-3.84, 4.43, 14.55], [-5.76, 3.32, 16.12], [-3.84, 4.43, 16.9], [-5.76, 5.54, 17.68], [-3.86, 4.43, 19.24], [-5.75, 5.52, 20.05], [-5.7, 3.28, 20.85], [-5.72, 5.48, 22.34], [-5.8, 3.28, 23.21], [-4.06, 4.58, 24.16], [-9.59, 3.33, 6.7], [-7.67, 4.43, 7.51], [-7.67, -4.43, 8.3], [-7.67, 4.43, 9.84], [-7.68, -4.43, 10.62], [-1.92, 9.97, 11.41], [-7.67, -4.43, 12.98], [0.0, 0.0, 13.77], [-7.67, 4.43, 14.55], [0.0, 0.0, 16.12], [-7.67, 4.43, 16.9], [-7.67, -4.43, 17.68], [-7.65, 4.43, 19.25], [-7.7, -4.39, 20.05], [-7.63, -6.61, 20.77], [-7.78, -4.3, 22.47], [-9.5, 3.31, 23.01], [-7.69, 4.43, 23.76], [-1.91, 3.33, 6.7], [-7.67, -2.22, 7.51], [-1.91, 5.54, 8.3], [-7.67, -2.22, 9.84], [-1.92, 5.54, 10.62], [-1.92, 3.32, 11.41], [-1.92, 5.54, 12.98], [-1.92, 3.32, 13.77], [-7.67, -2.22, 14.55], [-1.92, 3.32, 16.12], [-7.67, -2.22, 16.9], [-1.92, 5.54, 17.68], [-7.67, -2.22, 19.25], [-1.95, 5.49, 20.03], [-1.96, 3.3, 20.8], [-1.95, 5.38, 22.47], [-1.9, 3.35, 23.58], [-7.44, -1.95, 24.15], [-3.83, 6.65, 6.7], [-1.92, 7.75, 7.51], [-1.91, -1.11, 8.3], [-1.92, 7.75, 9.84], [-1.92, -1.11, 10.62], [-3.84, 6.64, 11.41], [-1.92, -1.11, 12.98], [-3.84, 6.65, 13.77], [-1.92, 7.75, 14.55], [-3.84, 6.65, 16.12], [-1.92, 7.75, 16.9], [-1.92, -1.11, 17.68], [-1.93, 7.76, 19.25], [-1.93, -1.09, 20.02], [-3.81, 6.66, 20.83], [-1.92, -1.01, 22.33], [-3.84, 6.72, 23.14], [-1.9, 7.79, 23.7], [-1.57, 3.81, 36.52], [-5.39, 0.49, 36.26], [-2.54, 1.04, 36.26], [-4.44, 3.24, 36.25], [-4.76, 4.91, 33.91], [-2.82, 2.72, 33.93], [-5.75, 2.15, 33.93], [-1.88, 5.43, 33.93], [-4.12, 1.58, 31.49], [-7.96, -1.74, 31.49], [-3.16, 4.35, 31.49], [-1.25, 2.14, 31.49], [-1.56, 3.81, 29.08], [-5.43, 0.47, 29.06], [-2.5, 1.02, 29.08], [-4.45, 3.27, 29.08], [-4.71, 4.91, 26.51], [-2.86, 2.67, 26.75], [-7.63, -3.44, 26.73], [-1.86, 5.5, 26.74], [-3.49, -1.73, 36.52], [-7.31, -5.05, 36.26], [-6.38, 5.48, 36.26], [-6.36, -2.3, 36.25], [-6.68, -0.63, 33.91], [-4.74, -2.82, 33.93], [-7.67, -3.39, 33.93], [-3.8, -0.11, 33.93], [-6.04, -3.95, 31.49], [-2.2, -0.63, 31.49], [-5.08, -1.18, 31.49], [-5.08, 6.57, 31.49], [-3.49, -1.74, 29.07], [-7.33, -5.07, 29.06], [-6.35, 5.46, 29.06], [-6.37, -2.26, 29.04], [-6.65, -0.63, 26.32], [-4.8, -2.86, 26.72], [-3.77, 7.66, 26.72], [-3.83, -0.04, 26.75], [-7.32, 2.7, 36.52], [-3.47, 6.03, 36.26], [-8.3, -0.06, 36.26], [-2.52, 8.78, 36.25], [-0.92, 0.48, 33.91], [-8.57, 1.61, 33.93], [-3.83, 7.69, 33.93], [-7.64, 4.33, 33.93], [-2.2, 7.12, 31.49], [-6.04, 3.8, 31.49], [-8.92, 3.25, 31.49], [-7.0, 1.03, 31.49], [-7.33, 2.69, 29.05], [-3.5, 6.01, 29.08], [-8.24, -0.08, 29.05], [-2.53, 8.8, 29.07], [-0.98, 0.49, 26.49], [-8.62, 1.55, 26.71], [-5.67, 2.18, 26.72], [-7.64, 4.38, 26.7]], "largest_force_eV_per_A": 0.05}, "run_times": ["structure search with the learned potential PET-MAD and D3 (186 atoms): 313 s on 16 vCPUs (AMD EPYC).", "r²SCAN+rVV10 potentials and edges of a bulk crystal in our DFT code (3 atoms): 9 s on 16 vCPUs (Intel Xeon).", "HSE06 band edges of a bulk crystal in our DFT code (3 atoms): 5 s on 16 vCPUs (Intel Xeon).", "r²SCAN+rVV10 relaxation of a slab in our DFT code, 3 runs (60 to 186 atoms): 122 to 681 s each on 16 vCPUs (AMD EPYC, Intel Xeon).", "r²SCAN+rVV10 single point of a slab in our DFT code (186 atoms): 235 s on 60 vCPUs (AMD EPYC).", "r²SCAN+rVV10 single point of a slab in our DFT code, 2 runs (60 to 126 atoms): 80 to 243 s each on 16 vCPUs (AMD EPYC)."]}